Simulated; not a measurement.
{"film": "amorphous Ga–Zn oxide (Ga:Zn = 1:2)", "defect": "two H in an oxygen vacancy", "series": "Pairs of H in oxygen vacancies in amorphous Ga–Zn oxide (Ga:Zn = 1:2), from site to site", "method": "Plane-wave PAW DFT in our DFT code, at the one k-point (¼, ¼, ¼) and at the film's own fixed lattice. r²SCAN found the structures, with the middle of a smooth cutoff at 330 eV in the searches and then at 540 eV. HSE06, DD-PBE0 and HISS are single points at those structures, at 510 eV. DD-PBE0 has 1/ε∞ = 0.302 of exact exchange, by the film's calculated ε∞, and HISS is a double range-separated hybrid. An even number of electrons was relaxed without spin, and then tested for a lower magnetic state in r²SCAN, but in the hybrids only at saddles with a narrow gap. \"HSE06, relaxed\" is no single point, but has each structure converged again in HSE06. At each charge DFT relaxed starting structures about the site, and for a full shell that stayed there a learned potential proposed more. The lowest form at the site was taken, which needn't be the lowest in the cell. Where hops were searched, it then settled, step by step, into any lower minimum that it reaches with its electrons kept, either over less than 0.2 eV or, if that minimum is no hop away, by a way no higher than its lowest hop. Values are for the settled form unless they say otherwise. At charge 0 only forms with both H on metals were searched, and others may lie lower. At +2, which was searched less widely, the pair is H₂, or one H on metal with a hydroxyl near it. A hop moves an O or H by over 1.5 Å to another site, or changes what an H is bonded to. It keeps any trapped electrons at every minimum and saddle on its way, and in r²SCAN has a barrier back of at least 0.15 eV. Its barrier is r²SCAN's highest saddle over the start, with no zero-point energy or correction for images. Where it has several, those within 0.1 eV of that one were tested too, and some lower ones, as where its prefactor is large. Its rate adds the waiting time over any of them that lengthens the wait by a quarter or more in some method. An untested one may still be the slowest. A rate is along that one way, and counts no time in any minimum but the start. A hop's end may fall further. A single hop may be undone, so these aren't the activation energies of diffusion. Climbing-image nudged elastic bands (NEBs) ran towards the likeliest neighbouring minima. A saddle was sought at each hump, and any that converged was relaxed down both sides, until saddles, or NEBs with no hump, joined the two ends, or a few rounds had run. The lowest hops found are given, with each sort of end in turn. Rates are from harmonic transition-state theory with quantum modes and no thermal expansion, times Skodje and Truhlar's tunnelling factor for a parabolic barrier. A prefactor is one saddle's rate divided by exp(−barrier/kT), so it includes the zero-point energy, which the barrier leaves out. Every method's rate has r²SCAN's prefactor, in which any other mode within 15 cm⁻¹ of zero counts as 15. The modes are the whole cell's, at the lower cutoff. Structures and charges are r²SCAN's. In, Ga and Zn count as bonded to O within 2.65, 2.35 and 2.5 Å, and to H within 2.45, 2.2 and 2.25. A bond to O is broken or made if it passes that by 0.15 Å on both sides. Coordinates are in Å from the O, the vacant site, the H or the middle of two H.", "film's_making": "The film is modelled by 7 cubic, periodic and stoichiometric cells of 156 atoms, with no surface and no hydrogen of their own. A learned potential cooled each from a melt, at 30 K/ps from 1,900 to 700 K, at no pressure. Most compositions were cooled more slowly, but those like this one then tend to crystallise. 1 more of this film's cells was dropped for beginning to crystallise. r²SCAN relaxed the cells to zero pressure, though a cube keeps a shear stress of about 1 GPa, and aged them: it put a vacancy (neutral, and +2) or a proton at each O, or a hydride beside each metal atom, relaxed, undid that and relaxed again, and kept any form that was over 0.04 eV lower with no O–O or metal–metal bond. A wider search can still find lower ones. A sputtered or ALD film isn't made so, and its structure may differ.", "known_errors": "At 34 sites r²SCAN's search was repeated with twice the effort and another seed. Of their 50 lowest barriers, 37 stayed within 0.05 eV. The rest moved by a median of 24%, and three several-fold, mostly as the defect began in another form. At the full cutoff and with opposite finite differences, 12 hops' r²SCAN prefactors moved by 0.08 of a decade (root mean square; 20%), but the harmonic approximation itself wasn't tested. Converged again in cells eight times as large, in r²SCAN at the lower cutoff, 61 barriers moved by 0.10 eV (root mean square; 12% of their mean), and most where the defect rearranges the film widely. Nine more had saddles whose filled level lay over r²SCAN's conduction edge or within 0.3 eV of it, and at least four of those ionised. Even with their electrons kept at the defect, the nine fell by 25% on average (17% in HSE06 at those structures), and two by over 75%. At the same structures, 31 r²SCAN barriers differed in VASP by 0.05 eV (root mean square; 6%). Against the RPA at the same structures, 36 barriers of defects with H were on average 12% lower in r²SCAN, and 7 to 8% in HSE06 and DD-PBE0, while HISS's scattered by 12%. For 24 of bare vacancies, the root mean square difference was 5% in HSE06 and DD-PBE0, 10% in r²SCAN and 14% in HISS.", "lab_check": "We found no measured barrier or rate that is known to be this defect's, so these values are unchecked. Models of films' anneals and transistors' drift that were built on like calculations have missed their tests against measurements.", "cell": {"atoms": "Ga24 Zn48 O84", "side_Å": 12.45, "film's_density_g/cm³": 5.14}, "site": "cell 2, site 131 (Ga2Zn), an O that was chosen at random, apart from its cell's others", "charges": [{"charge": "0", "start": {"vacant_O_site_in_the_perfect_film": {"its_metals_(and_how_many_O_each_has)": "Ga at 1.83 Å (4 O), Ga at 1.85 Å (4 O), Zn at 1.99 Å (5 O)", "Bader_charge_e": -1.33, "electron's_potential_energy_over_the_mean_at_O_eV": -0.39}, "hydrogen_is": "two H on metals", "hydrogen": [{"nearest_O_Å": 2.664, "its_metals": "Zn at 1.66 Å (3 O), Zn at 1.68 Å (4 O)", "other_H_Å": 2.422, "Bader_charge_e": -0.44}, {"nearest_O_Å": 2.769, "its_metals": "Ga at 1.64 Å (3 O), Zn at 1.78 Å (3 O)", "other_H_Å": 2.422, "Bader_charge_e": -0.47}]}, "search": "121 relaxations at neighbouring places, 37 NEBs and 34 saddles", "hops": [{"hop": "H moves among the metals", "saddles_on_the_way": 3, "H_moves_Å": [2.12, 3.13], "film's_change": {"furthest_move": "O by 2.03 Å", "move_over_0.5_Å": "9 O, 6 Zn and 3 Ga", "bonds_broken": "1 Ga–O and 6 Zn–O", "bonds_made": "7 Zn–O"}, "saddle": {"its_unstable_mode_moves_most": "H", "hydrogen": [{"nearest_O_Å": 2.558, "its_metals": "Ga at 1.62 Å (3 O), Zn at 1.82 Å (4 O)", "other_H_Å": 2.194, "Bader_charge_e": -0.46}, {"nearest_O_Å": 2.717, "its_metals": "Zn at 1.54 Å (3 O)", "other_H_Å": 2.194, "Bader_charge_e": -0.41}], "atoms_within_3.5_Å_of_the_moving_H_xyz": "H 0.00 0.00 0.00; Zn 0.16 -0.07 -1.53; H -0.97 -1.50 1.28; Zn -1.23 -2.11 -0.40; Ga -2.01 -0.31 1.66; O 2.62 -0.67 -0.27; O 1.71 1.43 1.71; O -1.20 1.21 -2.27; O -2.64 1.03 0.63; O -0.62 -1.79 -2.36; Ga 2.68 -0.10 1.42; Ga 1.50 2.76 0.43; O 1.68 0.25 -2.76; O 0.57 -3.19 -0.35; Zn 0.20 1.76 2.87; O -1.31 0.58 3.11; O 1.17 3.04 -1.27", "imaginary_wavenumber_cm⁻¹": 151}, "end": {"hydrogen_is": "two H on metals", "hydrogen": [{"nearest_O_Å": 2.852, "its_metals": "Ga at 1.64 Å (3 O), Zn at 1.85 Å (4 O)", "other_H_Å": 3.189, "Bader_charge_e": -0.46}, {"nearest_O_Å": 2.362, "its_metals": "Ga at 1.63 Å (4 O), Zn at 1.76 Å (4 O)", "other_H_Å": 3.189, "Bader_charge_e": -0.46}]}, "end_over_the_start_eV": {"r²SCAN": 0.42, "HSE06": 0.47, "DD-PBE0": 0.6, "HISS": 0.79, "HSE06, relaxed": 0.48}, "barrier_eV": {"r²SCAN": 0.92, "HSE06": 1.0, "DD-PBE0": 1.13, "HISS": 1.38, "HSE06, relaxed": 1.0}, "barrier's_range_across_methods": {"eV": 0.46, "percent_of_their_mean": 42}, "zero-point_change_eV": -0.17, "rates": {"100 °C": {"prefactor_THz": 9400.0, "log10_of_the_rate_per_second": {"r²SCAN": 3.6, "HSE06": 2.5, "DD-PBE0": 0.7, "HISS": -2.6, "HSE06, relaxed": 2.5}, "range_in_decades": 6.2, "H's_rate_over_D's": 1.3}, "250 °C": {"prefactor_THz": 4700.0, "log10_of_the_rate_per_second": {"r²SCAN": 6.8, "HSE06": 6.1, "DD-PBE0": 4.8, "HISS": 2.4, "HSE06, relaxed": 6.0}, "range_in_decades": 4.4, "H's_rate_over_D's": 1.2}, "400 °C": {"prefactor_THz": 3500.0, "log10_of_the_rate_per_second": {"r²SCAN": 8.7, "HSE06": 8.1, "DD-PBE0": 7.1, "HISS": 5.2, "HSE06, relaxed": 8.1}, "range_in_decades": 3.4, "H's_rate_over_D's": 1.1}}, "notes": ["Its prefactor is unusually large, as the modes are much softer at the saddle. The harmonic rate may be too high, or another of its saddles may limit it."]}, {"hop": "from two H on metals to one H on metal and a hydroxyl", "saddles_on_the_way": 1, "H_moves_Å": [0.11, 2.56], "film's_change": {"furthest_move": "Zn by 0.61 Å", "move_over_0.5_Å": "1 Zn"}, "saddle": {"its_unstable_mode_moves_most": "H", "hydrogen": [{"nearest_O_Å": 2.705, "its_metals": "Zn at 1.67 Å (3 O), Zn at 1.69 Å (4 O)", "other_H_Å": 3.612, "Bader_charge_e": -0.44}, {"nearest_O_Å": 1.46, "its_metals": "Zn at 1.65 Å (4 O), Ga at 1.70 Å (3 O)", "other_H_Å": 3.612, "Bader_charge_e": -0.08}], "atoms_within_3.5_Å_of_the_moving_H_xyz": "H 0.00 0.00 0.00; O -1.02 -0.87 -0.57; Zn 1.28 -1.04 0.02; Ga 0.05 0.90 1.44; O -0.64 2.31 0.47; O -1.05 -0.41 2.34; O 1.83 -0.57 -1.88; Zn -2.35 -1.05 0.79; Ga -1.67 -0.74 -2.24; O 0.71 -2.62 1.14; O 0.97 2.13 -2.10; Zn -0.94 2.29 -2.02; Zn 2.83 1.06 -1.15; Zn 1.01 0.46 -3.28; O 0.68 1.79 2.89; Zn -0.15 -2.09 2.77; O -0.94 0.57 -3.30; O -3.35 0.64 0.76", "imaginary_wavenumber_cm⁻¹": 1057}, "end": {"hydrogen_is": "one H on metal and a hydroxyl", "hydrogen": [{"nearest_O_Å": 2.631, "its_metals": "Zn at 1.65 Å (4 O), Zn at 1.66 Å (3 O)", "other_H_Å": 4.769, "Bader_charge_e": -0.44}, {"nearest_O_Å": 0.98, "next_O_Å": 1.98, "between_those_O_Å": 2.93, "nearest_O's_metals": "Ga at 1.85 Å (4 O), Zn at 2.00 Å (4 O)", "other_H_Å": 4.769, "Bader_charge_e": 0.59}], "trapped_electrons": {"of_the_highest_filled_level": "Ga with 3 O has 20% (and gains 0.68 e), Zn with 3 O has 19% (and gains 0.53 e)", "closest_of_those_metals": "Ga–Zn at 2.39 Å, against 3.13 in the perfect film"}}, "end_over_the_start_eV": {"r²SCAN": 0.67, "HSE06": 0.64, "DD-PBE0": 0.7, "HISS": 0.84, "HSE06, relaxed": 0.65}, "barrier_eV": {"r²SCAN": 1.76, "HSE06": 1.84, "DD-PBE0": 1.91, "HISS": 2.07, "HSE06, relaxed": 1.84}, "barrier's_range_across_methods": {"eV": 0.31, "percent_of_their_mean": 16}, "zero-point_change_eV": -0.06, "rates": {"100 °C": {"prefactor_THz": 110.0, "log10_of_the_rate_per_second": {"r²SCAN": -9.7, "HSE06": -10.7, "DD-PBE0": -11.8, "HISS": -13.9, "HSE06, relaxed": -10.8}, "range_in_decades": 4.2, "H's_rate_over_D's": 2.6}, "250 °C": {"prefactor_THz": 55.0, "log10_of_the_rate_per_second": {"r²SCAN": -3.2, "HSE06": -3.9, "DD-PBE0": -4.7, "HISS": -6.2, "HSE06, relaxed": -4.0}, "range_in_decades": 3.0, "H's_rate_over_D's": 1.9}, "400 °C": {"prefactor_THz": 42.0, "log10_of_the_rate_per_second": {"r²SCAN": 0.4, "HSE06": -0.1, "DD-PBE0": -0.7, "HISS": -1.9, "HSE06, relaxed": -0.1}, "range_in_decades": 2.3, "H's_rate_over_D's": 1.7}}}, {"hop": "from two H on metals to H₂", "saddles_on_the_way": 5, "H_moves_Å": [3.81, 1.52], "film's_change": {"furthest_move": "Zn by 2.04 Å", "move_over_0.5_Å": "16 Zn, 6 Ga and 18 O", "bonds_broken": "5 Ga–O and 13 Zn–O", "bonds_made": "4 Ga–O and 14 Zn–O"}, "saddle": {"its_unstable_mode_moves_most": "H", "hydrogen": [{"nearest_O_Å": 2.514, "its_metals": "Ga at 1.81 Å (3 O), Ga at 1.83 Å (3 O)", "other_H_Å": 1.066, "Bader_charge_e": -0.19}, {"nearest_O_Å": 2.524, "its_metals": "Zn at 1.68 Å (4 O), Zn at 1.80 Å (4 O)", "other_H_Å": 1.066, "Bader_charge_e": -0.34}], "atoms_within_3.5_Å_of_the_moving_H_xyz": "H 0.00 0.00 0.00; H -0.26 -0.10 -1.03; Ga -1.13 0.53 1.31; Ga 1.56 0.35 0.89; Zn -0.53 -1.85 -1.35; Zn 0.52 0.54 -2.37; O 2.12 1.11 -0.78; O -2.03 1.66 0.22; O 1.29 -2.37 -0.84; O -2.29 -0.86 1.77; O -2.41 -1.39 -1.36; O 2.56 -0.94 1.62; O -0.62 1.46 2.83; O 2.08 2.01 1.61; O -0.85 -3.18 0.56; O -0.67 2.04 -2.64; O 0.02 -1.24 -3.27", "imaginary_wavenumber_cm⁻¹": 591}, "end": {"hydrogen_is": "H₂", "hydrogen": [{"nearest_O_Å": 2.201, "its_metals": "Zn at 1.95 Å (4 O), Zn at 2.11 Å (4 O)", "other_H_Å": 0.763, "Bader_charge_e": -0.19}, {"nearest_O_Å": 1.827, "its_metals": "Zn at 2.22 Å (4 O)", "other_H_Å": 0.763, "Bader_charge_e": 0.16}], "trapped_electrons": {"of_the_highest_filled_level": "Ga with 3 O has 16% (and gains 0.64 e), Ga with 3 O has 14% (and gains 0.58 e)", "closest_of_those_metals": "Ga–Ga at 2.45 Å, against 3.18 in the perfect film"}}, "end_over_the_start_eV": {"r²SCAN": 1.19, "HSE06": 1.3, "DD-PBE0": 1.48, "HISS": 1.74, "HSE06, relaxed": 1.3}, "barrier_eV": {"r²SCAN": 1.83, "HSE06": 2.02, "DD-PBE0": 2.22, "HISS": 2.51, "HSE06, relaxed": 2.03}, "barrier's_range_across_methods": {"eV": 0.68, "percent_of_their_mean": 32}, "zero-point_change_eV": -0.19, "rates": {"100 °C": {"prefactor_THz": 17000.0, "log10_of_the_rate_per_second": {"r²SCAN": -8.5, "HSE06": -11.0, "DD-PBE0": -13.8, "HISS": -17.6, "HSE06, relaxed": -11.1}, "range_in_decades": 9.2, "H's_rate_over_D's": 1.8}, "250 °C": {"prefactor_THz": 6400.0, "log10_of_the_rate_per_second": {"r²SCAN": -1.8, "HSE06": -3.6, "DD-PBE0": -5.6, "HISS": -8.4, "HSE06, relaxed": -3.7}, "range_in_decades": 6.5, "H's_rate_over_D's": 1.5}, "400 °C": {"prefactor_THz": 4200.0, "log10_of_the_rate_per_second": {"r²SCAN": 1.9, "HSE06": 0.5, "DD-PBE0": -1.0, "HISS": -3.2, "HSE06, relaxed": 0.5}, "range_in_decades": 5.1, "H's_rate_over_D's": 1.4}}, "notes": ["Its prefactor is unusually large, as the modes are much softer at the saddle. The harmonic rate may be too high, or another of its saddles may limit it."]}]}], "note_on_the_runs": "A run of rough relaxations has up to four, with the time of all and the steps of the longest.", "run_times": ["rough r²SCAN relaxations of a search, in our DFT code, 32 runs (157 atoms): 313 to 2,238 s each on 4 vCPUs (AMD EPYC, Intel Xeon).", "rough r²SCAN bands, with their saddles and descents, in our DFT code, 36 runs (157 atoms): 164 to 3,012 s each on 4 vCPUs (AMD EPYC, Intel Xeon).", "rough r²SCAN bands, with their saddles and descents, in our DFT code (157 atoms): 118 s on 8 vCPUs (AMD EPYC).", "r²SCAN saddle search and single point, in our DFT code, 3 runs (157 atoms): 163 to 215 s each on 8 vCPUs (AMD EPYC).", "single points in HSE06, DD-PBE0, HISS, with the search for lower states, in our DFT code, 6 runs (157 atoms): 38 to 57 s each on one H100.", "HSE06 saddle search and single point, in our DFT code, 3 runs (157 atoms): 23 to 28 s each on one H100.", "r²SCAN relaxation and single point, in our DFT code, 3 runs (157 atoms): 213 to 429 s each on 8 vCPUs (AMD EPYC, Intel Xeon).", "HSE06 relaxation and single point, in our DFT code, 3 runs (157 atoms): 21 to 26 s each on one H100.", "the whole cell's rough r²SCAN force constants, by finite differences, in our DFT code, 5 runs (157 atoms): 149 to 184 s each on one H100.", "single points in r²SCAN, HSE06, DD-PBE0, HISS, with the search for lower states, in our DFT code, 2 runs (157 atoms): 42 to 72 s each on one H100."]}